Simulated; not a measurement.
{"film": "amorphous InGaZnO₄ of low density (5.53 g/cm³)", "defect": "one added F", "series": "Added F atoms in amorphous InGaZnO₄ of low density (5.53 g/cm³), from site to site", "method": "Plane-wave PAW DFT in our DFT code, at the one k-point (¼, ¼, ¼) and at the film's own fixed lattice. r²SCAN found the structures, with the middle of a smooth cutoff at 330 eV in the searches and then at 540 eV. HSE06, DD-PBE0 and HISS are single points at those structures, at 510 eV. DD-PBE0 has 1/ε∞ = 0.292 of exact exchange, by the film's calculated ε∞, and HISS is a double range-separated hybrid. An even number of electrons was relaxed without spin, and then tested for a lower magnetic state in r²SCAN, but not in the hybrids. \"HSE06, relaxed\" is no single point, but has each structure converged again in HSE06. At each charge DFT relaxed starting structures about the site. Where a first round of those gave a form of the wanted sort, with an even number of electrons, a learned potential proposed more. The lowest form of that sort was taken, which needn't be the lowest in the cell. Where hops were searched, it then settled, step by step, into any lower minimum that it reaches with its charge kept, either over less than 0.2 eV or, if that minimum is no hop away, by a way no higher than its lowest hop. The film wasn't annealed about it. Only the ion F⁻ was searched, between the film's atoms or in the place of an O that it pushes out. The first starts lay within about 3.5 Å of the chosen O, and were followed wherever they relaxed to. A hop moves the defect by over 1.5 Å, or changes which anions are bonded to each other. It keeps its charge all the way, and in r²SCAN has a barrier back of at least 0.15 eV. Ways on which the charge leaves for a band weren't aimed at, and don't count. A move of under 2.5 Å counts only if the ion both loses a metal and gains one. Changing places with an O was hardly searched. A hop may only cross the void that it's in, and leaving that can take several times as much, so the lowest doesn't show how mobile it is. A hop's barrier is r²SCAN's highest saddle over the start, with no zero-point energy or correction for images. Where it has several, those within 0.1 eV of that one were tested too, and some lower ones, as where its prefactor is large. Its rate adds the waiting time over any of them that lengthens the wait by a quarter or more in some method. An untested one may still be the slowest. A rate is along that one way, and counts no time in any minimum but the start. A hop's end may fall further. A single hop may be undone, so these aren't the activation energies of diffusion. Climbing-image nudged elastic bands (NEBs) ran towards the likeliest neighbouring minima. A saddle was sought at each hump, and any that converged was relaxed down both sides, until saddles, or NEBs with no hump, joined the two ends, or a few rounds had run. The lowest hops found are given, with each sort of end in turn. Rates are from harmonic transition-state theory with quantum modes and no thermal expansion, times Skodje and Truhlar's tunnelling factor for a parabolic barrier. A prefactor is one saddle's rate divided by exp(−barrier/kT), so it includes the zero-point energy, which the barrier leaves out. Every method's rate has r²SCAN's prefactor, in which any other mode within 15 cm⁻¹ of zero counts as 15. The modes are the whole cell's, at the lower cutoff. Structures and charges are r²SCAN's. A way that was still unjoined after a few rounds of NEBs was dropped, unless those put it under every joined hop, in which case more were run. In, Ga and Zn count as bonded to O, F or N within 2.65, 2.35 and 2.5 Å, and to Cl within 0.35 more. Two anions are bonded within 2.1 Å, or 2.3 with Cl. A metal's count of O leaves out an added O₂. Its bond to O is broken or made if it passes that length by 0.15 Å on both sides.", "film's_making": "The film is modelled by 8 cubic, periodic and stoichiometric cells of 168 atoms, with no surface and no hydrogen of their own. A learned potential cooled each from a melt, at 10 K/ps from 1,900 to 700 K, in a swollen box that it then released, which left it less dense, with wider voids. r²SCAN relaxed the cells to zero pressure, though a cube keeps a shear stress of about 1 GPa, and aged them: it put a vacancy (neutral, and +2) or a proton at each O, or a hydride beside each metal atom, relaxed, undid that and relaxed again, and kept any form that was over 0.04 eV lower with no O–O or metal–metal bond. A wider search can still find lower ones. A sputtered or ALD film isn't made so, and its structure may differ.", "known_errors": "At 14 sites of seven such defects in two compositions, r²SCAN's search was repeated with about twice the starts and paths. Two, of F and Cl in an O's place, found lower starts and hadn't ended. Of the others' 14 lowest barriers, eight stayed within 0.05 eV, and six fell, by 3 to 23%, so a lower hop is often missed. Converged again in cells four times as large, in r²SCAN at the lower cutoff, 13 barriers moved by 0.06 eV (root mean square; 4% of their mean), and one of them by about 20%. Another, which moves 26 atoms, didn't converge there. At the same structures, 94 r²SCAN barriers, none of them O₂'s, differed in VASP by 0.05 eV (root mean square; 4% of their mean), and the oxide ion's by 9%. Against the RPA at the same structures, 131 barriers of F, Cl, N₂ and the oxide ion differed by 8% in r²SCAN, 4% in HSE06, 5% in DD-PBE0 and 14% in HISS (root mean squares, over their mean of 1.3 eV). These defects' prefactors weren't tested, and nor was the harmonic approximation.", "lab_check": "We know of no measured barrier or rate that is surely this defect's, so these values are unchecked.", "cell": {"atoms": "In24 Ga24 Zn24 O96", "side_Å": 13.11, "film's_density_g/cm³": 5.53}, "site": "cell 1, site 111, an O that was chosen at random, apart from its cell's others", "charges": [{"charge": "−1", "start": {"it_is": "a fluoride ion", "its_anions": [{"atom": "F", "its_metals_(and_how_many_O_each_has)": "Zn at 2.02 Å (3 O), In at 2.31 Å (5 O)", "Bader_charge_e": -0.81}]}, "search": "21 relaxations at neighbouring places, 26 NEBs and 21 saddles, some of which may be the same", "hops": [{"hop": "F moves to another place", "its_move_Å": 2.58, "its_metals": {"kept": "In", "lost": "Zn", "gained": "In"}, "saddles_on_the_way": 1, "film's_change": {"furthest_move": "O by 2.58 Å", "move_over_0.5_Å": "6 O, 1 F and 1 In", "bonds_broken": "2 In–O and 2 Zn–O", "bonds_made": "2 In–O, 3 Ga–O and 2 Zn–O"}, "saddle": {"its_unstable_mode_moves_most": "O", "its_anions": [{"atom": "F", "its_metals_(and_how_many_O_each_has)": "Zn at 1.96 Å (3 O), In at 2.19 Å (4 O)", "Bader_charge_e": -0.79}], "moving_O's_metals": "Ga at 1.74 Å (4 O), In at 2.02 Å (4 O)", "atoms_within_3.5_Å_of_the_moving_O_xyz": "O 0.00 0.00 0.00; Ga 1.60 -0.37 -0.58; In -1.13 1.24 1.13; F -2.59 0.50 -0.34; O 2.30 -1.74 0.45; O 0.34 2.77 0.96; O 1.60 -0.91 -2.33; O 2.83 1.06 -0.65; O -2.05 -0.23 2.34; Zn 0.02 -0.23 -3.22; Zn -2.14 1.59 -1.91; Zn 1.57 -1.68 2.43", "imaginary_wavenumber_cm⁻¹": 126}, "end": {"it_is": "a fluoride ion", "its_anions": [{"atom": "F", "its_metals_(and_how_many_O_each_has)": "In at 2.18 Å (5 O), In at 2.25 Å (5 O)", "Bader_charge_e": -0.79}]}, "end_over_the_start_eV": {"r²SCAN": 1.55, "HSE06": 1.65, "DD-PBE0": 1.71, "HISS": 1.94, "HSE06, relaxed": 1.66}, "barrier_eV": {"r²SCAN": 1.71, "HSE06": 1.72, "DD-PBE0": 1.73, "HISS": 1.82, "HSE06, relaxed": 1.72}, "barrier's_range_across_methods": {"eV": 0.11, "percent_of_their_mean": 6}, "zero-point_change_eV": -0.01, "rates": {"100 °C": {"prefactor_THz": 2.5, "log10_of_the_rate_per_second": {"r²SCAN": -10.7, "HSE06": -10.8, "DD-PBE0": -11.0, "HISS": -12.2, "HSE06, relaxed": -10.9}, "range_in_decades": 1.5}, "250 °C": {"prefactor_THz": 2.5, "log10_of_the_rate_per_second": {"r²SCAN": -4.1, "HSE06": -4.2, "DD-PBE0": -4.3, "HISS": -5.1, "HSE06, relaxed": -4.2}, "range_in_decades": 1.1}, "400 °C": {"prefactor_THz": 2.5, "log10_of_the_rate_per_second": {"r²SCAN": -0.4, "HSE06": -0.5, "DD-PBE0": -0.6, "HISS": -1.2, "HSE06, relaxed": -0.5}, "range_in_decades": 0.8}}, "notes": ["In DD-PBE0 and HISS there is little or no barrier back, so the end wouldn't last."]}, {"hop": "F changes places with an O", "its_move_Å": 3.84, "its_metals": {"kept": "In", "lost": "Zn", "gained": "InZn"}, "saddles_on_the_way": 2, "film's_change": {"furthest_move": "F by 3.84 Å", "move_over_0.5_Å": "1 F and 2 O", "bonds_broken": "1 In–O and 2 Zn–O", "bonds_made": "1 Ga–O and 3 Zn–O"}, "saddle": {"its_unstable_mode_moves_most": "O", "its_anions": [{"atom": "F", "its_metals_(and_how_many_O_each_has)": "In at 2.05 Å (4 O), In at 2.44 Å (4 O)", "Bader_charge_e": -0.77}], "moving_O's_metals": "Zn at 1.89 Å (4 O), In at 2.03 Å (4 O)", "atoms_within_3.5_Å_of_the_moving_O_xyz": "O 0.00 0.00 0.00; Zn 0.18 0.35 1.85; In 0.15 1.57 -1.27; F -1.76 0.28 -2.05; Zn 2.47 -1.21 0.20; In -2.66 0.84 -0.30; O 1.77 -0.90 2.03; O 0.08 2.29 1.83; O -1.54 2.73 -0.81; O 0.80 0.89 -3.16; O -1.04 -0.30 3.32", "imaginary_wavenumber_cm⁻¹": 190}, "end": {"it_is": "a fluoride ion", "its_anions": [{"atom": "F", "its_metals_(and_how_many_O_each_has)": "Zn at 2.09 Å (3 O), In at 2.13 Å (4 O), In at 2.58 Å (4 O)", "Bader_charge_e": -0.78}]}, "end_over_the_start_eV": {"r²SCAN": 0.24, "HSE06": 0.22, "DD-PBE0": 0.23, "HISS": 0.24, "HSE06, relaxed": 0.21}, "barrier_eV": {"r²SCAN": 1.91, "HSE06": 1.98, "DD-PBE0": 2.04, "HISS": 2.24, "HSE06, relaxed": 1.97}, "barrier's_range_across_methods": {"eV": 0.33, "percent_of_their_mean": 16}, "zero-point_change_eV": -0.05, "rates": {"100 °C": {"prefactor_THz": 42.0, "log10_of_the_rate_per_second": {"r²SCAN": -12.2, "HSE06": -13.1, "DD-PBE0": -13.9, "HISS": -16.7, "HSE06, relaxed": -13.0}, "range_in_decades": 4.5}, "250 °C": {"prefactor_THz": 34.0, "log10_of_the_rate_per_second": {"r²SCAN": -4.9, "HSE06": -5.5, "DD-PBE0": -6.1, "HISS": -8.1, "HSE06, relaxed": -5.5}, "range_in_decades": 3.2}, "400 °C": {"prefactor_THz": 32.0, "log10_of_the_rate_per_second": {"r²SCAN": -0.8, "HSE06": -1.3, "DD-PBE0": -1.8, "HISS": -3.3, "HSE06, relaxed": -1.3}, "range_in_decades": 2.5}}}], "barriers_of_the_other_hops_that_were_found,_in_r²SCAN_at_the_lower_cutoff_eV": [1.94, 2.13, 2.18, 2.21, 2.23]}], "note_on_the_runs": "A run of rough relaxations has up to four, with the time of all and the steps of the longest.", "run_times": ["rough r²SCAN relaxations of a search, in our DFT code, 6 runs (169 atoms): 281 to 2,017 s each on 4 vCPUs (AMD EPYC, Intel Xeon).", "rough r²SCAN bands, with their saddles and descents, in our DFT code, 26 runs (169 atoms): 488 to 7,570 s each on 4 vCPUs (AMD EPYC, Intel Xeon).", "r²SCAN saddle search and single point, in our DFT code, 2 runs (169 atoms): 316 to 475 s each on 8 vCPUs (AMD EPYC, Intel Xeon).", "single points in HSE06, DD-PBE0, HISS, with the search for lower states, in our DFT code, 4 runs (169 atoms): 40 to 81 s each on one H100.", "HSE06 saddle search and single point, in our DFT code, 2 runs (169 atoms): 31 to 35 s each on one H100.", "r²SCAN relaxation and single point, in our DFT code, 2 runs (169 atoms): 189 to 192 s each on 8 vCPUs (AMD EPYC).", "HSE06 relaxation and single point, in our DFT code, 2 runs (169 atoms): 25 to 27 s each on one H100.", "the whole cell's rough r²SCAN force constants, by finite differences, in our DFT code, 3 runs (169 atoms): 223 to 252 s each on one H100."]}